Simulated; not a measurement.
{"subject": "a clean grain boundary", "material": "MoP (WC type)", "boundary": "(11-22) twin boundary", "method": "Plane-wave PAW DFT in our DFT code, at 0 K, without vibrations or spin–orbit coupling. The cell is a periodic bicrystal of 48 atoms, with two equivalent boundaries about 14 Å apart. r²SCAN relaxed its atoms (to 0.01 eV/Å, from a shaken start in place of the program's test for saddles) and its third vector, with the other two held at r²SCAN's bulk lattice. The boundary's energy is the bicrystal's excess over the perfect crystal, on the same k-points in the plane. The work of separation is the energy to part one boundary into two faces in the same repeat, so it has no plastic work and no larger reconstruction. The faces are as the cut leaves them, and may keep part of the boundary. r²SCAN relaxed the faces on a coarser mesh, and their energy is on the bicrystal's. The values in PBEsol and RPBE are single points on r²SCAN's structures, scaled evenly to each method's own bulk volume. The bicrystal's mesh has 128 k-points, a Gaussian smearing of 0.15 eV is extrapolated to none, and the smooth cutoff's middle is 450 eV in r²SCAN, 450 eV in PBEsol and 450 eV in RPBE. The search for lower electronic states was on for these energies.", "search": "Potentials only proposed the structures. 580 trials, many with annealing, varied the grains' slide and the boundary's number of atoms, in repeats of up to 2 coincidence cells, at the crystal's own composition. Most ran on the learned potential NEP89, and the learned potential PET-MAD ranked the best. The first two searches, which were independent, ended on the same energy. No other form came close on the potential, and r²SCAN relaxed this one. The cut is the weakest that the potential found among 28 flat and wavy ones.", "lab_check": "Our energies of conducting compounds' boundaries have no lab check, as we found no usable measurement.", "our_tests": "These are of samples from all our crystals. Of 62 boundaries searched again, about three times as long and from other seeds, 4 fell by 3 to 5% in energy and no other by over 1%. In 30, grains 1.7 times as thick changed the energy by 1.3% on average (at most 6.5%), and the excess volume by 0.03 Å (10% of its mean). Relaxing 13 again, with no symmetry and the program's own tolerances and test for saddles, left 12 within 0.5%, while one grain of the other transformed. On six, VASP's r²SCAN was within 3% of our DFT code's in the work of separation, and in the energy within 4%, or 0.003 J/m² for a twin of 0.02.", "doubts": ["Its work of separation is an upper bound, as a larger repeat or a further search may find a weaker cut."], "geometry": {"relation": "The upper grain is the lower one turned by 180° about the boundary's normal.", "disorientation_deg": 104, "lower_grain's_directions": {"x": "[1-100]", "y": "[11-2-3]"}, "r²SCAN_lattice_constants_A": [3.235, 3.235, 3.181], "in_series": ["twins by 180° on planes through [1-100], at 89° (twice the plane's angle to (0001))", "twins by 180° about the boundary's normal"]}, "boundary_energy_J_m2": {"r²SCAN": 1.117, "PBEsol": 0.971, "RPBE": 0.953}, "work_of_separation_J_m2": {"r²SCAN": 3.2, "PBEsol": 3.83, "RPBE": 2.75}, "agreement": "The methods agree on the sign of the boundary's energy, and span 15% of r²SCAN's value. The methods agree on the sign of the work of separation, and span 34% of r²SCAN's value.", "r²SCAN_plain_faces": {"about": "r²SCAN relaxed the perfect crystal's slab, 14 Å thick or more and in its smallest repeat, at the flat cut on this plane that the potential found weakest. Where the grains' planes differ, it's the mean of their two slabs. The work to those faces is the work of that cleaving less the boundary's energy.", "work_of_cleaving_the_perfect_crystal_J_m2": 4.33, "work_of_separation_to_those_faces_J_m2": 3.21}, "r²SCAN_form": {"about": "A bond joins unlike atoms within 3.07 Å, so any between like atoms go uncounted. An atom is disturbed if its nearest shells, of twelve or more atoms, lie, as a root mean square, over a tenth of the shortest bond from their places in either grain. A hole's radius is the distance from its middle to the nearest nucleus. Counts are for one boundary.", "excess_volume_A3_per_A2": 0.08, "repeat_in_coincidence_cells": 1, "repeat's_area_A2": 25.4, "the_boundary's_plane_is": "no mirror or glide plane", "disturbed_atoms_per_nm2": 31.5, "net_bonds_missing_per_nm2": 0.0, "bonds_cut_in_separation_per_nm2": 23.6, "shortest_distances_A": {"bicrystal": {"Mo–Mo": 3.01, "Mo–P": 2.37, "P–P": 2.6}, "bulk": {"Mo–Mo": 3.18, "Mo–P": 2.45, "P–P": 3.18}}, "roomiest_hole's_radius_A": {"bicrystal": 2.03, "bulk": 2.03}}, "r²SCAN_sites": {"about": "The 4 most disturbed of the boundary's unlike sites, and then the bulk's.", "columns": ["element", "height_over_the_boundary_A", "in_each_repeat", "bonds", "shortest_bond_A", "mean_bond_A", "voronoi_volume_A3", "bader_charge_e"], "rows": [["Mo", 0.73, 2, 6, 2.37, 2.52, 14.8, 0.77], ["P", 0.53, 2, 6, 2.46, 2.54, 15.0, -0.77], ["Mo", 1.72, 2, 6, 2.42, 2.48, 14.6, 0.78], ["P", 1.68, 2, 6, 2.42, 2.5, 14.4, -0.76], ["Mo", "bulk", null, 6, 2.45, 2.45, 14.4, 0.81], ["P", "bulk", null, 6, 2.45, 2.45, 14.4, -0.81]]}, "r²SCAN_structure": {"about": "The relaxed bicrystal, in Cartesian Å. One boundary lies at z = 13.69, and the other at about 0.", "cell": [[5.604, 0.0, 0.0], [0.0, 4.537, 0.0], [0.0, 0.0, 27.383]], "atoms": ["P 5.33 1.73 0.53", "Mo 0.73 3.97 0.73", "P 2.58 2.71 1.68", "Mo 3.53 0.49 1.72", "P 5.38 3.93 2.90", "Mo 0.70 1.64 2.90", "Mo 3.51 2.79 4.00", "P 2.58 0.51 4.01", "P 5.39 1.68 5.15", "Mo 0.72 3.95 5.16", "P 2.59 2.82 6.27", "Mo 3.52 0.55 6.27", "Mo 0.72 1.71 7.42", "P 5.39 3.98 7.42", "Mo 3.52 2.86 8.53", "P 2.59 0.59 8.54", "P 5.38 1.76 9.68", "Mo 0.71 4.02 9.69", "Mo 3.50 0.63 10.79", "P 2.58 2.88 10.79", "Mo 0.73 1.78 11.97", "P 5.38 4.09 12.01", "Mo 3.53 2.83 12.97", "P 2.53 0.54 13.16", "P 0.27 2.81 14.22", "Mo 4.87 0.57 14.42", "P 3.03 1.82 15.37", "Mo 2.08 4.05 15.42", "P 0.22 0.61 16.59", "Mo 4.90 2.90 16.59", "Mo 2.09 1.75 17.69", "P 3.02 4.02 17.70", "P 0.22 2.86 18.84", "Mo 4.89 0.59 18.85", "P 3.01 1.72 19.96", "Mo 2.08 3.98 19.96", "Mo 4.89 2.82 21.11", "P 0.21 0.55 21.12", "Mo 2.09 1.68 22.22", "P 3.02 3.95 22.23", "P 0.22 2.78 23.37", "Mo 4.89 0.52 23.38", "Mo 2.10 3.91 24.48", "P 3.02 1.66 24.49", "Mo 4.88 2.76 25.66", "P 0.22 0.44 25.70", "Mo 2.07 1.70 26.66", "P 3.07 4.00 26.86"]}, "notes_on_the_results": {"doubts": ["In r²SCAN, PBEsol and RPBE the cleaved cell is spin-polarised."]}, "run_times": ["search for the boundary's low forms, on the learned potential NEP89 (in LAMMPS) and the learned potential PET-MAD, 2 runs: 316 to 379 s each on 16 vCPUs (Intel Xeon).", "r²SCAN relaxation of the bulk, in our DFT code (2 atoms): 25 s on 16 vCPUs (AMD EPYC).", "r²SCAN relaxation of one form of the boundary, with single points of it and of the perfect crystal, in our DFT code (48 atoms): 305 s on 16 vCPUs (AMD EPYC 9755).", "r²SCAN single points of the bicrystal and the perfect crystal, in our DFT code (48 atoms): 363 s on 16 vCPUs (Intel Xeon).", "search for the weakest cut, on the learned potential PET-MAD (48 atoms): 55 s on 16 vCPUs (AMD EPYC).", "r²SCAN relaxation and single point of the cleaved cell, in our DFT code, 2 runs (26 to 48 atoms): 351 to 818 s each on 16 vCPUs (AMD EPYC, Intel Xeon).", "PBEsol relaxation of the bulk, in our DFT code (2 atoms): 21 s on 16 vCPUs (AMD EPYC).", "PBEsol single points of the bicrystal and the perfect crystal, in our DFT code (48 atoms): 295 s on 16 vCPUs (Intel Xeon).", "PBEsol single point of the cleaved cell, in our DFT code (48 atoms): 833 s on 16 vCPUs (Intel Xeon).", "RPBE relaxation of the bulk, in our DFT code (2 atoms): 25 s on 16 vCPUs (AMD EPYC).", "RPBE single points of the bicrystal and the perfect crystal, in our DFT code (48 atoms): 224 s on 16 vCPUs (Intel Xeon).", "RPBE single point of the cleaved cell, in our DFT code (48 atoms): 622 s on 16 vCPUs (Intel Xeon).", "search for the perfect crystal's weakest flat cut, on the learned potential PET-MAD (26 atoms): 19 s on 8 vCPUs (Intel Xeon)."]}